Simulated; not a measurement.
{"series": "Wet etching by HF with acetic acid, with 3 further water molecules: Si–SiH₃, with H or SiH₃ on the centre", "what_changes": "the number of SiH₃ groups on the centre", "about": "These values are gathered from the members' own records, and the series may have further members that aren't given here. A pair of members is compared in the methods that have both. The methods disagree on it if two put it in opposite orders, each by more than any stated margin, and it's otherwise too close to tell if one is within that margin. Signs are counted likewise. A percentage is null where the mean size is within the margin. Agreement between methods doesn't show that they're right.", "quantities": [{"quantity": "the free-energy barrier at 25 °C, in kJ/mol, as the largest rise from the separate reactants, their complex or an intermediate", "methods_and_checks": ["Each cluster is a free molecule, whose name gives the bond that breaks after a dash, or as atoms 1 and 2 of its SMILES, and one step's rate isn't a film's etch rate. The functionals' values are def2-TZVPD single points by PySCF 2.15.1, in SMD water unless another continuum is named, on B3LYP-D4's structures, which a learned potential proposed, and with B3LYP-D4's vibrations. Any CCSD(T) is Psi4 1.11's DLPNO, with MP2's correction to the basis limit and ωB97M-V's solvation. The separate reactants are the cluster alone, and the etchant with its waters, each at 1 mol/L but for water, which is pure. Every method's barrier is along the path whose top is the lowest found by ωB97M-V, though it may start from a minimum beside that path, and every method's highest free energy is on that same path, which needn't be the lowest by the other methods. These calculations missed their check against measurements. ωB97M-V's barriers are 13 kJ/mol (17%) off on average for molecules in water, and order 49 of 53 clearly different pairs rightly, but its differences are about as far off as the measured ones are large. Against films' etch rates it's 27 kJ/mol (30%) off for Si, Ge and their compounds, and 44 (54%) too low for metals' oxides. It orders only 24 of 35 clear pairs of films rightly, and wrongly makes nitride faster than silica in dilute HF, and Ge slower than Si in H₂O₂.", "The etchant's parts start together, and the cost of bringing them together from a dilute bath is left out."], "members": [{"member": "SiH₃–SiH₃", "note": "Direct. Its zero leaves out the coming together of C₂H₄O₂ and HF from a dilute bath, whose free energy is +5 kJ/mol by ωB97M-V at 1 mol/L, from three waters round each.", "ωB97M-V": 103.1, "PBE0-D3(BJ)": 110.6, "r²SCAN-D4": 105.3, "LC-ωPBE-D3(BJ)": 118.7, "CCSD(T)": 114.0, "ωB97M-V in C-PCM": 109.4}, {"member": "SiH₂(SiH₃)–SiH₃", "note": "Associative. Its zero leaves out the coming together of C₂H₄O₂ and HF from a dilute bath, whose free energy is +5 kJ/mol by ωB97M-V at 1 mol/L, from three waters round each.", "ωB97M-V": 102.3, "PBE0-D3(BJ)": 108.6, "r²SCAN-D4": 102.1, "LC-ωPBE-D3(BJ)": 113.3, "ωB97M-V in C-PCM": 113.1}, {"member": "SiH(SiH₃)₂–SiH₃", "note": "Associative. Its zero leaves out the coming together of C₂H₄O₂ and HF from a dilute bath, whose free energy is +5 kJ/mol by ωB97M-V at 1 mol/L, from three waters round each.", "ωB97M-V": 124.5, "PBE0-D3(BJ)": 130.4, "r²SCAN-D4": 124.0, "LC-ωPBE-D3(BJ)": 137.6, "ωB97M-V in C-PCM": 136.3}], "agreement": {"margin": 4.0, "all methods": {"on_each_member's_sign": {"agree": 3, "disagree": 0}, "on_each_pair's_order": {"agree": 2, "disagree": 0, "too_close_to_tell": 1}}, "PBE0-D3(BJ) against ωB97M-V": {"on_each_member's_sign": {"agree": 3, "disagree": 0}, "on_each_pair's_order": {"agree": 2, "disagree": 0, "too_close_to_tell": 1}, "mean_difference": 6.57, "mean_absolute_difference_as_percent_of_the_mean_size": 6.0, "mean_absolute_difference_in_changes_between_members_as_percent_of_their_mean_size": 7.2}, "r²SCAN-D4 against ωB97M-V": {"on_each_member's_sign": {"agree": 3, "disagree": 0}, "on_each_pair's_order": {"agree": 2, "disagree": 0, "too_close_to_tell": 1}, "mean_difference": 0.5, "mean_absolute_difference_as_percent_of_the_mean_size": 0.9, "mean_absolute_difference_in_changes_between_members_as_percent_of_their_mean_size": 12.2}, "LC-ωPBE-D3(BJ) against ωB97M-V": {"on_each_member's_sign": {"agree": 3, "disagree": 0}, "on_each_pair's_order": {"agree": 2, "disagree": 0, "too_close_to_tell": 1}, "mean_difference": 13.2, "mean_absolute_difference_as_percent_of_the_mean_size": 12.0, "mean_absolute_difference_in_changes_between_members_as_percent_of_their_mean_size": 20.7}, "ωB97M-V in C-PCM against ωB97M-V": {"on_each_member's_sign": {"agree": 3, "disagree": 0}, "on_each_pair's_order": {"agree": 2, "disagree": 0, "too_close_to_tell": 1}, "mean_difference": 9.63, "mean_absolute_difference_as_percent_of_the_mean_size": 8.8, "mean_absolute_difference_in_changes_between_members_as_percent_of_their_mean_size": 24.8}}}, {"quantity": "the path's highest free energy above the separate reactants at 25 °C, in kJ/mol", "methods_and_checks": ["Each cluster is a free molecule, whose name gives the bond that breaks after a dash, or as atoms 1 and 2 of its SMILES, and one step's rate isn't a film's etch rate. The functionals' values are def2-TZVPD single points by PySCF 2.15.1, in SMD water unless another continuum is named, on B3LYP-D4's structures, which a learned potential proposed, and with B3LYP-D4's vibrations. Any CCSD(T) is Psi4 1.11's DLPNO, with MP2's correction to the basis limit and ωB97M-V's solvation. The separate reactants are the cluster alone, and the etchant with its waters, each at 1 mol/L but for water, which is pure. Every method's barrier is along the path whose top is the lowest found by ωB97M-V, though it may start from a minimum beside that path, and every method's highest free energy is on that same path, which needn't be the lowest by the other methods. These calculations missed their check against measurements. ωB97M-V's barriers are 13 kJ/mol (17%) off on average for molecules in water, and order 49 of 53 clearly different pairs rightly, but its differences are about as far off as the measured ones are large. Against films' etch rates it's 27 kJ/mol (30%) off for Si, Ge and their compounds, and 44 (54%) too low for metals' oxides. It orders only 24 of 35 clear pairs of films rightly, and wrongly makes nitride faster than silica in dilute HF, and Ge slower than Si in H₂O₂.", "The etchant's parts start together, and the cost of bringing them together from a dilute bath is left out."], "members": [{"member": "SiH₃–SiH₃", "ωB97M-V": 103.1, "PBE0-D3(BJ)": 110.6, "r²SCAN-D4": 105.3, "LC-ωPBE-D3(BJ)": 118.7, "CCSD(T)": 114.0, "ωB97M-V in C-PCM": 109.4}, {"member": "SiH₂(SiH₃)–SiH₃", "ωB97M-V": 102.3, "PBE0-D3(BJ)": 108.6, "r²SCAN-D4": 102.1, "LC-ωPBE-D3(BJ)": 113.3, "ωB97M-V in C-PCM": 113.1}, {"member": "SiH(SiH₃)₂–SiH₃", "ωB97M-V": 124.5, "PBE0-D3(BJ)": 130.4, "r²SCAN-D4": 124.0, "LC-ωPBE-D3(BJ)": 137.6, "ωB97M-V in C-PCM": 136.3}], "agreement": {"margin": 4.0, "all methods": {"on_each_member's_sign": {"agree": 3, "disagree": 0}, "on_each_pair's_order": {"agree": 2, "disagree": 0, "too_close_to_tell": 1}}, "PBE0-D3(BJ) against ωB97M-V": {"on_each_member's_sign": {"agree": 3, "disagree": 0}, "on_each_pair's_order": {"agree": 2, "disagree": 0, "too_close_to_tell": 1}, "mean_difference": 6.57, "mean_absolute_difference_as_percent_of_the_mean_size": 6.0, "mean_absolute_difference_in_changes_between_members_as_percent_of_their_mean_size": 7.2}, "r²SCAN-D4 against ωB97M-V": {"on_each_member's_sign": {"agree": 3, "disagree": 0}, "on_each_pair's_order": {"agree": 2, "disagree": 0, "too_close_to_tell": 1}, "mean_difference": 0.5, "mean_absolute_difference_as_percent_of_the_mean_size": 0.9, "mean_absolute_difference_in_changes_between_members_as_percent_of_their_mean_size": 12.2}, "LC-ωPBE-D3(BJ) against ωB97M-V": {"on_each_member's_sign": {"agree": 3, "disagree": 0}, "on_each_pair's_order": {"agree": 2, "disagree": 0, "too_close_to_tell": 1}, "mean_difference": 13.2, "mean_absolute_difference_as_percent_of_the_mean_size": 12.0, "mean_absolute_difference_in_changes_between_members_as_percent_of_their_mean_size": 20.7}, "ωB97M-V in C-PCM against ωB97M-V": {"on_each_member's_sign": {"agree": 3, "disagree": 0}, "on_each_pair's_order": {"agree": 2, "disagree": 0, "too_close_to_tell": 1}, "mean_difference": 9.63, "mean_absolute_difference_as_percent_of_the_mean_size": 8.8, "mean_absolute_difference_in_changes_between_members_as_percent_of_their_mean_size": 24.8}}}]}